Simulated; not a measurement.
{"formula": "ScGaTe3", "space_group": "Pnma", "property": "Bader charges", "method": {"name": "r²SCAN+rVV10, with Bader's analysis of the density", "program": "our DFT code", "known_error": "In our tests on over 100 crystals, our DFT code's and VASP's mean charges of an element differed by 0.01 e in the median, and by about 0.3 e at most, in perchlorates, where our DFT code's match a calculation with all the electrons."}, "notes": ["Sites are numbered by element in the order of the structure's list, and are given only where an element's atoms differ by 0.05 e or more.", "A Bader charge is not an oxidation state: in a salt it's usually smaller, and in an alloy it also counts how the atoms share the space.", "Our own script averages the atoms' charges, and gives any maximum of the density on a bond between two like atoms of a non-metal or metalloid to those atoms.", "The values leave out spin–orbit coupling.", "The remaining notes are on the crystal's structure and ground state.", "Without spin–orbit coupling, a narrow gap in r²SCAN+rVV10 of a compound of Sb, Te, Hg or Tl can be too wide as well as too narrow.", "With spin–orbit coupling a gap in r²SCAN+rVV10 is usually too narrow, so it needn't be nearer the real one than the gap without."], "caution": "The crystal's structure or ground state is in some doubt; see the notes after the results.", "structure": {"cell": {"a": 11.172, "b": 4.126, "c": 13.683}, "sites": [["Sc", "4c", 0.1053, 0.25, 0.1196], ["Ga", "4c", 0.2724, 0.25, 0.7938], ["Te", "4c", 0.0811, 0.25, 0.9031], ["Te", "4c", 0.0866, 0.25, 0.3337], ["Te", "4c", 0.2138, 0.25, 0.6093]], "relaxed_in": "r²SCAN+rVV10", "starting_structure": "a guess, made by putting other elements into another crystal's structure, and relaxing or resizing it with learned potentials"}, "values": {"mean_charges_e": {"Sc": 1.69, "Ga": 0.65, "Te": -0.78}, "charges_of_unlike_sites_e": {"Te1": -0.93, "Te2": -0.6, "Te3": -0.81}, "mean_basin_volumes_Å3": {"Sc": 11.8, "Ga": 17.6, "Te": 42.6}}, "ground_state": {"method": "r²SCAN+rVV10", "program": "our DFT code", "energy_above_hull_meV_per_atom": 0, "magnetic_order": "none"}, "notes_on_the_results": {"notes": ["The remaining notes are on the crystal's structure and ground state.", "The ground state's band edges weren't searched for again with spin–orbit coupling, so its gap with that may be too wide."]}, "run_times": {"this_property": ["Our DFT code, r²SCAN+rVV10 single point with Bader charges (20 atoms, 72 k-points): 26 s on 16 vCPUs (AMD EPYC)."]}}